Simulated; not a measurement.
{"subject": "Segregation of Zn to the Σ11 (332)[1-10] symmetric tilt boundary of Cu (fcc)", "series": ["Guests at the Σ11 (332)[1-10] symmetric tilt boundary of Cu (fcc), in which the guest changes", "Zn at the grain boundaries of Cu (fcc), in which the boundary changes", "Zn at the Σ11 (332)[1-10] symmetric tilt boundary of fcc metals, in which the host changes"], "method": "Plane-wave PAW r²SCAN, at a cutoff of 450 eV, with no spin–orbit coupling, zero-point energy or entropy. The periodic cell has 248 sites and one guest for every 1.20 nm² of the boundary, 10.1 Å from its images. Its size is fixed, and its second boundary, whose atoms are held, is 12.1 Å away. The learned potential PET-MAD proposed forms at the boundary from 25 starts. r²SCAN relaxed 7 of those forms, mostly the likeliest to be lowest. The perfect crystal, in a cell of 108 sites, was searched likewise. The starts had the guest both on sites and in holes, and an atom that it replaces goes to the perfect crystal. A guest beside a vacancy wasn't tried, and a large one may lie lower there. Relaxations ran to 0.015 eV/Å, looser than the program's default, on 4 k-points with a Gaussian smearing of 0.25 eV. Each energy is a single point on 21 k-points, at a smearing of 0.15 eV, with a search for lower electronic states, extrapolated to no smearing. In those the program solves a few k-points and interpolates to the rest, which isn't its default, and the search's trials take a coarser mesh. The other cells' meshes are about as dense. The other methods are such single points on r²SCAN's lowest structures, scaled to their own volume of Cu: PBEsol (360 eV, lengths × 0.9964) and RPBE (360 eV, lengths × 1.0269). Neighbours are an element's atoms up to 1.25 times as far as its nearest. A segregation energy is a form's energy less that of the guest's lowest form in the perfect crystal, so a negative one means that the boundary binds it. Whether the guest would dissolve or precipitate isn't tested.", "known_errors": "In our tests on 14 cases in metals, twice the area moved the lowest segregation energy by 0.04 eV on average (6% of the mean size, and at most 0.20 eV), and the change in the work of separation by 0.05 eV on average (5% of the mean size, and at most 0.39 eV). Harder searches on other potentials found a form over 0.05 eV lower, in the bulk or at the boundary, in none of 40 random cases, and on the faces in 1 of 40.", "lab_check": "This sort missed its lab check, of segregation energies in metals. Differences between guests' enthalpies in one metal were off by 0.43 eV, or 139% of their measured size. The median of three of our higher-energy boundaries stood for a polycrystal. Ours is the lowest site's energy at 0 K, while a measurement is made hot, and averages over many sites.", "clean_boundary": {"method": "r²SCAN", "crystal": "fcc", "sigma": 11, "disorientation_deg": 50.48, "energy_J_m2": 0.771, "excess_volume_A": 0.24, "work_of_separation_J_m2": 2.65, "roomiest_hole_radius_A": 2.02, "roomiest_hole_radius_in_the_bulk_A": 1.79, "repeat_in_coincidence_cells": 1, "found_by": "A search of 1,352 trials on interatomic potentials, ranked by the learned PET-MAD, varied the grains' slide, the boundary's number of atoms and its repeat, at the crystal's composition. r²SCAN relaxed the lowest candidates, and this is the lowest of those that ended soundly, or the simplest that ties with it."}, "in_the_perfect_crystal": [{"form": "in place of Cu", "r²SCAN": {"site_without_the_guest": {"neighbours": "12 Cu at a mean 2.53 Å", "Voronoi_volume_A3": 11.4}, "guest_to_neighbours_A": {"Cu": [2.54, 2.54, 2.54, 2.54, 2.54, 2.54, 2.54, 2.54, 2.54, 2.54, 2.54, 2.54]}, "guest_Voronoi_volume_A3": 11.6, "largest_move_of_the_host_A": 0.02, "guest_Bader_charge_e": 0.24}}], "at_the_boundary": [{"form": "in place of Cu, 1.5 Å from the plane (the roomiest site)", "such_places_per_nm2": 6.67, "r²SCAN": {"site_without_the_guest": {"neighbours": "12 Cu at a mean 2.63 Å", "Voronoi_volume_A3": 12.9}, "guest_to_neighbours_A": {"Cu": [2.52, 2.52, 2.54, 2.54, 2.59, 2.59, 2.61, 2.61, 2.72, 2.72, 2.88, 2.91, 3.12]}, "guest_Voronoi_volume_A3": 13.2, "largest_move_of_the_host_A": 0.03, "guest_Bader_charge_e": 0.27, "segregation_energy_eV": -0.13}}, {"form": "in place of Cu, 1.1 Å from the plane", "such_places_per_nm2": 6.67, "r²SCAN": {"site_without_the_guest": {"neighbours": "11 Cu at a mean 2.56 Å", "Voronoi_volume_A3": 12.4}, "guest_to_neighbours_A": {"Cu": [2.36, 2.5, 2.5, 2.52, 2.53, 2.55, 2.55, 2.6, 2.67, 2.68, 2.9]}, "guest_Voronoi_volume_A3": 12.8, "largest_move_of_the_host_A": 0.05, "guest_Bader_charge_e": 0.26, "segregation_energy_eV": -0.07}}, {"form": "in place of Cu, 0.7 Å from the plane", "such_places_per_nm2": 6.67, "r²SCAN": {"site_without_the_guest": {"neighbours": "12 Cu at a mean 2.55 Å", "Voronoi_volume_A3": 11.8}, "guest_to_neighbours_A": {"Cu": [2.5, 2.51, 2.54, 2.54, 2.54, 2.55, 2.57, 2.6, 2.6, 2.63, 2.65, 2.65]}, "guest_Voronoi_volume_A3": 12.1, "largest_move_of_the_host_A": 0.05, "guest_Bader_charge_e": 0.24, "segregation_energy_eV": -0.04}}, {"form": "in place of Cu, 3.6 Å from the plane", "such_places_per_nm2": 6.67, "r²SCAN": {"site_without_the_guest": {"neighbours": "12 Cu at a mean 2.56 Å", "Voronoi_volume_A3": 11.9}, "guest_to_neighbours_A": {"Cu": [2.47, 2.5, 2.5, 2.54, 2.54, 2.6, 2.6, 2.6, 2.61, 2.69, 2.7, 2.7]}, "guest_Voronoi_volume_A3": 12.2, "largest_move_of_the_host_A": 0.08, "guest_Bader_charge_e": 0.25, "segregation_energy_eV": -0.04}}, {"form": "in place of Cu, 0.6 Å from the plane", "such_places_per_nm2": 6.67, "r²SCAN": {"site_without_the_guest": {"neighbours": "10 Cu at a mean 2.46 Å", "Voronoi_volume_A3": 11.5}, "guest_to_neighbours_A": {"Cu": [2.36, 2.43, 2.43, 2.43, 2.47, 2.47, 2.55, 2.55, 2.55, 2.55]}, "guest_Voronoi_volume_A3": 11.8, "largest_move_of_the_host_A": 0.04, "guest_Bader_charge_e": 0.21, "segregation_energy_eV": -0.01}}, {"form": "in place of Cu, 2.4 Å from the plane", "such_places_per_nm2": 6.67, "r²SCAN": {"site_without_the_guest": {"neighbours": "11 Cu at a mean 2.50 Å", "Voronoi_volume_A3": 11.5}, "guest_to_neighbours_A": {"Cu": [2.44, 2.44, 2.46, 2.46, 2.52, 2.52, 2.54, 2.54, 2.56, 2.61, 2.61]}, "guest_Voronoi_volume_A3": 11.8, "largest_move_of_the_host_A": 0.04, "guest_Bader_charge_e": 0.21, "segregation_energy_eV": 0.0}}, {"form": "in place of Cu, 3.0 Å from the plane (the tightest site)", "such_places_per_nm2": 6.67, "r²SCAN": {"site_without_the_guest": {"neighbours": "12 Cu at a mean 2.53 Å", "Voronoi_volume_A3": 11.4}, "guest_to_neighbours_A": {"Cu": [2.51, 2.51, 2.52, 2.53, 2.53, 2.54, 2.54, 2.55, 2.55, 2.57, 2.57, 2.61]}, "guest_Voronoi_volume_A3": 11.6, "largest_move_of_the_host_A": 0.03, "guest_Bader_charge_e": 0.24, "segregation_energy_eV": 0.02}}], "lowest_form": {"segregation_energy_eV": {"r²SCAN": -0.13, "PBEsol": -0.14, "RPBE": -0.12}, "agreement": "The methods agree on the sign. In r²SCAN, PBEsol and RPBE the boundary binds the guest. They span 0.02 eV, or 14% of the largest."}, "cohesion": {"method": "The cell is parted at the weakest cut that was found for the clean boundary (others may be as weak) by 13 Å of vacuum, with a dipole correction, and relaxed. The change in the work of separation is the guest's energy on the faces less that in its lowest form at the boundary (Rice and Wang's measure), so a positive one strengthens it and a negative one embrittles it. This is ideal brittle parting, with no plasticity, and it matters only as far as the guest gathers there. r²SCAN relaxed 5 of the potential's forms on the faces.", "lab_check": "This sort passed its lab check, of the sign of a guest's effect on cohesion in metals. Most of those measurements are loose, and the size of the change is unchecked.", "with_the_guest_in_its_lowest_form_on_or_just_under_either_face": {"form": "in place of Cu, in the outermost plane of a face", "r²SCAN": {"site_without_the_guest": {"neighbours": "7 Cu at a mean 2.48 Å"}, "guest_to_neighbours_A": {"Cu": [2.51, 2.52, 2.52, 2.52, 2.53, 2.54, 2.54]}, "largest_move_of_the_host_A": 0.03, "guest_Bader_charge_e": 0.18, "change_in_work_function_eV": 0.01, "segregation_energy_eV": -0.28}, "change_in_work_of_separation_eV_per_guest": {"r²SCAN": -0.15, "PBEsol": -0.15, "RPBE": -0.11}, "at_this_coverage": {"r²SCAN": {"J_m2": -0.02, "percent_of_the_clean_work": -0.8}}, "agreement": "The methods agree on the sign. In r²SCAN, PBEsol and RPBE it lowers the work of separation of the boundary. They span 0.04 eV, or 27% of the largest."}, "with_the_guest_left_where_that_cut_finds_it": {"form": "in place of Cu, 1.2 Å beneath the outermost plane of a face, though open to the vacuum", "r²SCAN": {"site_without_the_guest": {"neighbours": "9 Cu at a mean 2.52 Å"}, "guest_to_neighbours_A": {"Cu": [2.51, 2.51, 2.53, 2.53, 2.54, 2.54, 2.64, 2.64, 2.71]}, "largest_move_of_the_host_A": 0.04, "guest_Bader_charge_e": 0.22, "change_in_work_function_eV": -0.01, "segregation_energy_eV": -0.25}, "change_in_work_of_separation_eV_per_guest": {"r²SCAN": -0.12, "PBEsol": -0.12, "RPBE": -0.08}, "at_this_coverage": {"r²SCAN": {"J_m2": -0.02, "percent_of_the_clean_work": -0.6}}, "agreement": "The methods agree on the sign. In r²SCAN, PBEsol and RPBE it lowers the work of this parting, which isn't the easiest. They span 0.04 eV, or 33% of the largest."}}, "structure": {"about": "The lowest form at the boundary, relaxed in r²SCAN, in Å, from the guest outwards. The boundary is normal to z.", "cell": [[10.113, 0.0, 0.0], [5.057, 11.859, 0.0], [0.0, 0.0, 24.108]], "atoms": "Zn 0.00 0.00 0.00; Cu -1.27 -1.97 -0.93; Cu 1.27 -1.97 -0.93; Cu 2.54 0.03 -0.03; Cu -2.54 0.03 -0.03; Cu -1.27 0.76 2.12; Cu 1.27 0.76 2.13; Cu -1.27 2.28 0.04; Cu 1.27 2.28 0.04; Cu -1.27 1.11 -2.13; Cu 1.27 1.11 -2.13; Cu 0.00 -1.36 2.54; Cu 0.00 -0.95 -2.75; Cu 0.00 -3.00 0.85; Cu 0.00 2.92 2.05; Cu 0.00 3.34 -1.84; Cu 2.53 -1.35 2.53; Cu -2.53 -1.35 2.52; Cu -2.53 -0.95 -2.75; Cu 2.53 -0.95 -2.74; Cu -2.53 -3.01 0.86; Cu 2.53 -3.01 0.86; Cu 0.00 -4.18 -1.25; Cu -3.79 -1.96 -0.92; Cu 3.80 -1.96 -0.92; Cu -2.53 2.92 2.05; Cu 2.53 2.92 2.05; Cu -3.79 0.75 2.11; Cu 3.80 0.75 2.11; Cu -3.79 2.28 0.04; Cu 3.80 2.28 0.04; Cu -3.79 1.10 -2.12; Cu 3.79 1.10 -2.12; Cu 0.00 1.76 4.16; Cu -2.53 3.34 -1.84; Cu 2.53 3.34 -1.84; Cu 0.01 4.58 0.39; Cu -1.26 -3.10 -3.17; Cu 1.27 -3.10 -3.17; Cu 0.00 2.20 -4.07; Cu -1.27 -0.38 4.45; Cu 1.27 -0.38 4.45; Cu -1.26 0.10 -4.58; Cu 1.27 0.10 -4.58; Cu -1.26 -3.65 2.86; Cu 1.26 -3.65 2.86; Cu -2.53 -4.18 -1.25; Cu 2.53 -4.18 -1.25; Cu 5.06 0.02 -0.03; Cu -2.53 1.76 4.16; Cu 2.53 1.76 4.16; Cu -2.52 4.58 0.39; Cu 2.54 4.58 0.39; Cu -2.53 2.20 -4.07; Cu 2.53 2.20 -4.07; Cu -1.26 -5.18 0.80; Cu 1.27 -5.18 0.80; Cu 0.00 -2.59 4.75; Cu 0.00 -2.02 -5.09; Cu -1.26 3.98 3.82; Cu 1.27 3.98 3.82; Cu -5.06 -1.35 2.52; Cu -5.05 -0.94 -2.74; Cu -3.79 -3.10 -3.17; Cu -3.79 -0.38 4.44; Cu 3.79 -0.38 4.44; Cu -1.26 5.54 -1.53; Cu 1.27 5.54 -1.53; Cu -1.26 4.40 -3.76; Cu 1.27 4.40 -3.76; Cu -5.05 -3.01 0.86; Cu -3.79 0.10 -4.58; Cu 3.79 0.10 -4.58; Cu -2.53 -2.59 4.75; Cu 2.53 -2.59 4.75; Cu -3.79 -3.65 2.86; Cu -2.53 -2.02 -5.09; Cu 2.53 -2.02 -5.09; Cu 5.06 2.92 2.05; Cu 0.00 -5.28 -3.47; Cu 5.06 3.34 -1.84; Cu 0.00 0.66 6.38; Cu -3.79 -5.18 0.80; Cu 0.00 1.13 -6.42; Cu 0.00 -5.89 2.94; Cu -5.05 -4.18 -1.25; Cu 3.79 3.98 3.82; Cu 5.06 1.76 4.15; Cu -2.53 -5.28 -3.47; Cu 2.53 -5.28 -3.47; Cu -1.26 2.84 6.07; Cu 1.27 2.84 6.07; Cu 5.06 4.58 0.38; Cu 5.06 2.20 -4.07; Cu 3.80 5.54 -1.53; Cu -2.53 0.66 6.37; Cu 2.53 0.66 6.38; Cu 3.79 4.40 -3.76; Cu 1.26 3.28 -5.99; Cu -1.26 3.28 -5.99; Cu -1.26 -1.53 6.67; Cu 1.26 -1.53 6.67; Cu -1.26 -4.21 -5.40; Cu 1.27 -4.21 -5.40; Cu 2.53 1.13 -6.42; Cu -2.53 1.13 -6.42; Cu -2.53 -5.89 2.94; Cu 2.53 -5.90 2.94; Cu -1.26 -4.82 5.03; Cu 1.27 -4.82 5.03; Cu -1.26 -0.92 -7.03; Cu 1.27 -0.92 -7.03; Cu -5.06 -2.59 4.75; Cu -5.05 -2.02 -5.09; Cu 0.00 4.99 5.64; Cu -3.79 2.84 6.07; Cu 3.80 2.84 6.07; Cu -6.32 -3.10 -3.17; Cu 3.79 3.28 -5.99; Cu -3.79 -1.53 6.66; Cu 3.79 -1.53 6.66; Cu -3.79 -4.21 -5.39; Cu -6.32 -3.65 2.86; Cu 0.00 5.46 -5.68; Cu 0.00 -3.72 6.97; Cu -3.79 -4.82 5.03; Cu -2.53 4.99 5.64; Cu 2.53 4.99 5.64; Cu 0.00 -3.15 -7.31; Cu -3.79 -0.92 -7.03; Cu 3.80 -0.92 -7.03; Cu -5.05 -5.28 -3.47; Cu 5.06 0.66 6.37; Cu -6.32 -5.18 0.80; Cu 5.06 1.13 -6.42; Cu 2.53 5.46 -5.68; Cu -2.53 5.46 -5.68; Cu -2.53 -3.72 6.97; Cu 2.53 -3.72 6.97; Cu -5.05 -5.90 2.95; Cu -2.53 -3.15 -7.31; Cu 2.53 -3.15 -7.31; Cu 6.32 3.98 3.82; Cu 6.32 5.54 -1.53; Cu -1.26 1.72 8.30; Cu 1.27 1.72 8.30; Cu 6.32 4.40 -3.76; Cu 0.00 -0.46 8.59; Cu -1.26 2.15 -8.24; Cu 1.27 2.15 -8.24; Cu 0.00 3.92 7.99; Cu 2.53 -0.46 8.59; Cu -2.53 -0.46 8.59; Cu 0.00 4.36 -7.91; Cu 5.06 4.99 5.64; Cu 0.00 0.16 -9.10; Cu -2.53 3.92 7.99; Cu 2.53 3.92 7.99; Cu -3.79 1.72 8.30; Cu 3.79 1.72 8.30; Cu 6.32 3.28 -5.99; Cu -6.32 -4.21 -5.39; Cu -3.79 2.15 -8.24; Cu 3.79 2.15 -8.24; Cu -1.26 -2.64 8.89; Cu 1.26 -2.64 8.89; Cu 5.06 5.46 -5.68; Cu -2.53 4.36 -7.91; Cu 2.53 4.36 -7.91; Cu -5.05 -3.72 6.97; Cu -1.26 -5.35 -7.62; Cu 1.27 -5.35 -7.62; Cu -6.32 -4.82 5.03; Cu -5.06 -3.15 -7.31; Cu -2.53 0.16 -9.10; Cu 2.53 0.16 -9.10; Cu -1.26 -2.09 -9.19; Cu 1.27 -2.09 -9.19; Cu -1.26 -5.83 7.48; Cu 1.27 -5.83 7.48; Cu -5.06 -0.46 8.59; Cu -3.79 -2.64 8.89; Cu 3.79 -2.64 8.89; Cu -3.79 -5.35 -7.62; Cu -3.79 -2.09 -9.19; Cu 3.79 -2.09 -9.19; Cu -3.79 -5.83 7.48; Cu 5.06 3.92 7.99; Cu 5.06 4.36 -7.91; Cu 5.06 0.16 -9.10; Cu 0.00 -4.79 9.32; Cu 0.00 -4.39 -9.53; Cu 0.00 3.20 -10.01; Cu 0.00 2.78 10.21; Cu -1.26 0.58 10.52; Cu 1.27 0.58 10.52; Cu -2.53 -4.79 9.32; Cu 2.53 -4.79 9.32; Cu -2.53 -4.39 -9.53; Cu 2.53 -4.39 -9.53; Cu -2.53 3.20 -10.01; Cu 2.53 3.20 -10.01; Cu -2.53 2.78 10.21; Cu 2.53 2.78 10.21; Cu 0.00 -1.56 10.81; Cu -1.26 5.01 9.93; Cu 1.27 5.01 9.93; Cu -3.79 0.58 10.52; Cu 3.79 0.58 10.52; Cu -2.53 -1.56 10.81; Cu 2.53 -1.56 10.81; Cu -6.32 -5.35 -7.62; Cu -1.26 -0.56 -11.25; Cu 1.27 -0.56 -11.25; Cu -1.26 5.37 -9.96; Cu 1.27 5.37 -9.96; Cu -6.32 -5.83 7.48; Cu 0.00 -2.73 -11.20; Cu -5.06 -4.79 9.32; Cu -5.06 -4.39 -9.53; Cu 5.06 3.20 -10.01; Cu 5.06 2.78 10.21; Cu 3.79 5.01 9.93; Cu 0.00 1.54 -11.67; Cu -2.53 -2.73 -11.20; Cu 2.53 -2.73 -11.20; Cu -1.26 -3.78 11.14; Cu 1.27 -3.78 11.14; Cu -3.79 -0.56 -11.25; Cu 3.79 -0.56 -11.25; Cu 3.79 5.37 -9.96; Cu -5.05 -1.56 10.81; Cu -2.53 1.54 -11.67; Cu 2.53 1.54 -11.67; Cu -3.79 -3.78 11.14; Cu -5.06 -2.73 -11.20; Cu -1.26 3.85 -12.02; Cu 1.27 3.85 -12.02; Cu 6.32 5.01 9.93; Cu 5.06 1.54 -11.67; Cu 6.32 5.37 -9.96; Cu 3.79 3.85 -12.02; Cu 0.00 -5.77 12.01; Cu -6.32 -3.78 11.14; Cu -2.53 -5.77 12.01; Cu 2.53 -5.77 12.01; Cu 6.32 3.85 -12.02; Cu -5.06 -5.77 12.01"}, "run_times": ["relaxations with the learned potential PET-MAD, which propose the guest's sites, 3 runs (108 to 248 atoms): 167 to 301 s each on 16 vCPUs (AMD EPYC, Intel Xeon).", "r²SCAN relaxation, 4 runs (108 to 109 atoms): 78 to 178 s each on 8 vCPUs (AMD EPYC).", "r²SCAN single point, with a search for lower electronic states, in the DFT code (108 atoms): 354 s on 16 vCPUs (AMD EPYC).", "r²SCAN single point, with a search for lower electronic states, in the DFT code, 2 runs (108 to 248 atoms): 32 to 106 s each on one H200.", "PBEsol stresses of the perfect crystal, for its lattice, in the DFT code (1 atoms): 4 s on 16 vCPUs (AMD EPYC).", "PBEsol single point, with a search for lower electronic states, in the DFT code, 2 runs (108 atoms): 319 to 584 s each on 8 vCPUs (AMD EPYC).", "RPBE stresses of the perfect crystal, for its lattice, in the DFT code (1 atoms): 5 s on 16 vCPUs (AMD EPYC).", "RPBE single point, with a search for lower electronic states, in the DFT code, 2 runs (108 atoms): 466 to 612 s each on 8 vCPUs (AMD EPYC).", "r²SCAN relaxation, 9 runs (248 atoms): 220 to 1,587 s each on 16 vCPUs (AMD EPYC, AMD EPYC 9755, Intel Xeon, Intel Xeon 6975P-C).", "r²SCAN single point, with a search for lower electronic states, in the DFT code, 8 runs (248 atoms): 917 to 3,505 s each on 32 vCPUs (AMD EPYC, Intel Xeon).", "PBEsol single point, with a search for lower electronic states, in the DFT code, 3 runs (248 atoms): 45 to 59 s each on one H100.", "PBEsol single point, with a search for lower electronic states, in the DFT code, 2 runs (248 atoms): 46 to 56 s each on one H200.", "RPBE single point, with a search for lower electronic states, in the DFT code, 3 runs (248 atoms): 43 to 58 s each on one H100.", "RPBE single point, with a search for lower electronic states, in the DFT code, 2 runs (248 atoms): 44 to 61 s each on one H200.", "r²SCAN relaxation (248 atoms): 18 s on one H200.", "r²SCAN relaxation, 6 runs (248 to 249 atoms): 17 to 22 s each on one H100.", "r²SCAN single point, with a search for lower electronic states, in the DFT code, 2 runs (248 atoms): 106 to 118 s each on one H100."]}